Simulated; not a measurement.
{"material": "P6₃/mmc Zr(10-10) on Pmn2₁ Cu₂MgSiSe₄(110)", "family": "metals on semiconductors and insulators", "design": {"substrate": "Cu2MgSiSe4", "film": "Zr", "fit": 1}, "method": "One abrupt interface between two stoichiometric slabs in vacuum, at 0 K, with the film strained to the substrate. Indices are on the axes of each space group's standard setting. Each crystal was relaxed beforehand in r²SCAN+rVV10 in VASP. The learned potential PET-MAD ranked its faces and endings, and with D3 chose the arrangement, and but for magnetic metals and some other magnets set the film's thinning and inner displacements and each slab's far face, which DFT holds as they are. r²SCAN+rVV10 in our DFT code (PAW, 480 eV, dipole correction) relaxed up to 6 Å on each side of the interface, and the same atoms of each slab alone, for up to three pairs of endings. The values are those of the pair with the highest work of separation less the cost of its two cuts, which is the potential's less what the bare slabs gain in DFT. Band edges are those of the unstrained bulk crystals in HSE06, plus any spin–orbit shift from r²SCAN in VASP, lined up by the atoms' potentials in each slab's middle, and followed to the interface along any field there.", "check_against_measurements": {"summary": "The barriers were compared with published measurements on 249 pairs, whatever face was measured and with a pair's two barriers related by its measured gap, and were 0.45 eV off for electrons and 0.53 for holes (root mean square), with the largest misses on wide gaps. Their differences between two substrates under one metal beat predicting none, though for electrons only narrowly without the gaps of over 5 eV, but those between two metals on one substrate didn't: they were 0.44 eV off against 0.38, though 70% of those measured at 0.2 eV or more had the right sign. The works were compared with those of 62 pairs, mostly from liquid drops on ceramics or glass and then raised by 28% (the median by which the solid metals' calculated surface energies exceed their liquids' measured surface tensions), and were 0.76 J/m² too high on average, most of all on nitrides, SiC and diamond, and their differences were worse than predicting none (1.04 against 0.54 J/m²). The dipole is unchecked. Where two metals' barriers were calculated to differ by 0.65 eV or more, the measured difference was typically a third of that, so a ranking of metals is the calculation's, and may not hold in real contacts. The 25 electron barriers that were calculated at 0.6 eV or less, with 1.5 eV or more for holes, were 0.5 eV too low on average. About a fifth of the library was added after this comparison: most of its magnets, ordered alloys and semimetals, every crystal of over 24 atoms, and those with Pr, Nd or a noble gas. Eleven electron barriers with those metals, seven of them Cr's, were then 0.77 eV off, or 0.43 without Cr on BN, which was 2.2 eV too low. Three more were stopped unfinished.", "properties": {"electron barrier": {"bar": "missed, with an error in a change of substrate of 0.63 eV, against a bar of 0.40 and 1.31 for predicting no change", "least_change_taken_as_resolved": "0.65 eV"}, "hole barrier": {"bar": "missed, with an error in a change of substrate of 0.80 eV, against a bar of 0.40 and 1.71 for predicting no change", "least_change_taken_as_resolved": "0.8 eV"}}, "failed": {"a barrier's change between two metals on one substrate": "an error of 0.44 eV, against a bar of 0.40 and 0.38 for predicting no change", "work of separation": "an error in a change of 1.04 J/m², against a bar of 0.45 and 0.54 for predicting no change"}}, "known_limit": "Against measurements of liquid metals on crystals with a gap, this method's works of separation did worse than predicting no change. They are those of ideal, clean faces, and can be many times the measured ones, above all on diamond, SiC and nitrides.", "warnings": ["Nothing tests how far the two crystals would react in time, or whether this interface could be grown. Other faces, endings or oxygen contents can give very different values."], "caution": "Some of these results are doubtful; see the notes after them.", "substrate": {"formula": "Cu2MgSiSe4", "space_group": "Pmn2_1", "lattice_lengths_A": [7.916, 6.763, 6.495], "face": "(110)", "cells_in_the_ending": 1, "outer_planes_before_relaxing": "MgSe, CuSe at 0.4 Å, CuSe at 1.3 Å, SiSe at 1.8 Å", "on_the_relaxed_bare_face": "each element's outermost atom lies at a depth of 0.0 Å for Se, 1.0 Å for Cu, 1.0 Å for Mg and 1.7 Å for Si", "hse06_gap_eV": 2.12, "r2scan_rvv10_gap_without_spin_orbit_coupling_eV": 1.35, "spin_orbit_coupling_included": true, "bare_ionisation_energy_eV": 5.66, "bare_electron_affinity_eV": 3.54}, "film": {"formula": "Zr", "space_group": "P6_3/mmc", "lattice_lengths_A": [3.236, 3.236, 5.14], "face": "(10-10)", "cells_in_the_ending": 1, "outer_planes_before_relaxing": "Zr, Zr at 0.9 Å, Zr at 2.8 Å", "note": "The lattice lengths are the unstrained crystal's, and the bare levels the strained film's.", "bare_work_function_eV": 3.87}, "fit": "4 cells of Zr(10-10) on 1 of Cu₂MgSiSe₄(110), with [1-210] along [001], in 67.6 Å² and 120 atoms; the film is strained by +1.3% and +0.3% in the plane and −0.5% along its normal", "values": {"electron_barrier_eV": 0.87, "hole_barrier_eV": 1.24, "work_of_separation_J_per_m2": 2.25, "shortest_distance_across_A": 2.65, "interface_dipole_eV": -0.54}, "standard_errors": {}, "definitions": {"electron_barrier_eV": "The substrate's conduction edge less the Fermi level.", "hole_barrier_eV": "The Fermi level less the substrate's valence edge.", "work_of_separation_J_per_m2": "The energy to part the interface into two relaxed slabs, with the film still strained.", "shortest_distance_across_A": "The shortest distance between an atom of the substrate and one of the film.", "interface_dipole_eV": "How far joining raises the film's levels against the substrate's, from where a common vacuum level puts them."}, "search": ["the learned potential PET-MAD, with D3's dispersion, relaxed 32 placings, and has a work of separation of 2.33 J/m² for this one", "Cu₂MgSiSe₄ ends, before relaxing and in one cell of its face, in MgSe, CuSe at 0.4 Å, CuSe at 1.3 Å, SiSe at 1.8 Å", "Zr ends, before relaxing and in one cell of its face, in Zr, Zr at 0.9 Å, Zr at 2.8 Å"], "other_endings": [], "bonding": "shortest distance across 2.65 Å (Zr–Cu, the film's atom first); contacts within 1.17 times their covalent radii and 0.7 Å of both atoms' shortest: Zr–Cu 10.4 per nm² at 2.65–3.25 Å, Zr–Se 17.7 per nm² at 2.67–3.04 Å, Zr–Si 1.5 per nm² at 2.86 Å, Zr–Mg 4.4 per nm² at 3.14–3.43 Å", "structure": {"cell_A": [[6.495, 0.0, 0.0], [0.0, 10.411, 0.0], [0.0, 0.0, 51.2]], "symbols": "Mg Se Cu Se Cu Se Si Se Se Si Se Cu Se Cu Se Mg Mg Se Cu Se Cu Se Si Se Se Si Se Cu Se Cu Se Mg Mg Se Cu Se Cu Se Si Se Se Si Se Cu Se Cu Se Mg Mg Se Cu Se Cu Se Si Se Se Si Se Cu Se Cu Se Mg Mg Se Cu Se Cu Se Si Se Se Si Se Cu Se Cu Se Mg Zr Zr Zr Zr Zr Zr Zr Zr Zr Zr Zr Zr Zr Zr Zr Zr Zr Zr Zr Zr Zr Zr Zr Zr Zr Zr Zr Zr Zr Zr Zr Zr Zr Zr Zr Zr Zr Zr Zr Zr", "substrate_atoms": 80, "positions_from_the_learned_potential_A": [[6.12, 7.32, 7.74], [3.87, 6.82, 6.72], [3.12, 8.77, 7.77], [0.9, 9.46, 7.29], [6.1, 3.32, 8.67], [3.95, 3.35, 7.87], [3.26, 5.42, 8.42], [0.95, 5.29, 8.47], [4.3, 10.22, 9.2], [0.1, 10.11, 9.31], [0.98, 1.76, 9.72], [3.43, 2.02, 9.75], [4.07, 6.18, 10.47], [6.49, 6.36, 10.41], [0.73, 8.61, 10.95], [3.32, 8.62, 10.97], [0.08, 2.63, 11.94], [3.99, 2.6, 11.98], [3.24, 4.85, 12.35], [0.86, 5.07, 12.35], [6.49, 9.43, 13.09], [4.1, 9.46, 13.3], [3.3, 1.18, 13.64], [1.01, 1.09, 13.74], [4.26, 5.82, 14.3], [0.06, 5.74, 14.4], [0.86, 7.86, 14.74], [3.24, 7.9, 14.95], [4.1, 1.85, 15.69], [6.49, 2.06, 15.69], [0.74, 4.32, 16.06], [3.33, 4.29, 16.1], [0.08, 8.65, 17.08], [3.99, 8.61, 17.13], [3.24, 0.46, 17.49], [0.86, 0.68, 17.49], [6.49, 5.03, 18.23], [4.1, 5.07, 18.44], [3.3, 7.2, 18.79], [1.01, 7.11, 18.89], [4.26, 1.43, 19.44], [0.06, 1.35, 19.54], [0.86, 3.47, 19.88], [3.24, 3.51, 20.09], [4.1, 7.87, 20.83], [6.49, 8.08, 20.83], [0.74, 10.34, 21.2], [3.33, 10.3, 21.24], [0.08, 4.26, 22.23], [3.99, 4.22, 22.27], [3.24, 6.48, 22.63], [0.86, 6.7, 22.64], [6.49, 0.64, 23.37], [4.1, 0.68, 23.58], [3.3, 2.8, 23.93], [1.01, 2.72, 24.03], [4.26, 7.45, 24.58], [0.06, 7.37, 24.68], [0.86, 9.49, 25.02], [3.24, 9.53, 25.24], [4.1, 3.47, 25.97], [6.49, 3.69, 25.98], [0.69, 5.94, 26.35], [3.21, 5.84, 26.19], [0.08, 10.37, 27.35], [3.94, 10.31, 27.55], [3.13, 2.26, 27.82], [0.76, 2.43, 27.86], [0.03, 6.1, 28.83], [4.1, 6.46, 28.48], [3.26, 8.46, 28.81], [0.96, 8.43, 28.92], [4.21, 3.32, 29.79], [0.02, 3.92, 29.6], [2.74, 5.65, 31.63], [0.25, 5.41, 31.33], [4.21, 8.96, 30.96], [0.9, 9.29, 31.12], [1.26, 1.23, 31.06], [3.79, 0.92, 30.22], [1.02, 0.08, 44.48], [5.89, 2.68, 43.69], [5.9, 0.09, 41.86], [4.28, 2.69, 41.02], [1.03, 0.08, 39.14], [5.9, 2.68, 38.22], [5.85, 0.12, 36.36], [4.29, 2.73, 35.23], [0.88, 0.12, 33.57], [5.89, 2.84, 32.23], [1.02, 5.28, 44.48], [5.89, 7.89, 43.69], [5.9, 5.29, 41.86], [4.28, 7.9, 41.02], [1.03, 5.29, 39.14], [5.9, 7.89, 38.22], [5.91, 5.26, 36.44], [4.28, 7.94, 35.45], [1.09, 5.26, 33.82], [5.93, 7.81, 32.77], [4.26, 0.08, 44.48], [2.65, 2.68, 43.69], [2.65, 0.09, 41.86], [1.03, 2.69, 41.02], [4.28, 0.08, 39.14], [2.66, 2.68, 38.22], [2.63, 0.09, 36.27], [1.02, 2.66, 35.33], [4.26, 0.2, 33.5], [2.74, 3.04, 32.31], [4.26, 5.28, 44.48], [2.65, 7.89, 43.69], [2.65, 5.29, 41.86], [1.03, 7.9, 41.02], [4.28, 5.29, 39.14], [2.66, 7.89, 38.22], [2.69, 5.27, 36.38], [0.96, 7.87, 35.54], [4.45, 5.35, 33.68], [2.55, 7.97, 32.89]], "relaxed_positions_A": [[6.12, 7.32, 7.74], [3.87, 6.82, 6.72], [3.12, 8.77, 7.77], [0.9, 9.46, 7.29], [6.1, 3.32, 8.67], [3.95, 3.35, 7.87], [3.26, 5.42, 8.42], [0.95, 5.29, 8.47], [4.3, 10.22, 9.2], [0.1, 10.11, 9.31], [0.98, 1.76, 9.72], [3.43, 2.02, 9.75], [4.07, 6.18, 10.47], [6.49, 6.36, 10.41], [0.73, 8.61, 10.95], [3.32, 8.62, 10.97], [0.08, 2.63, 11.94], [3.99, 2.6, 11.98], [3.24, 4.85, 12.35], [0.86, 5.07, 12.35], [6.49, 9.43, 13.09], [4.1, 9.46, 13.3], [3.3, 1.18, 13.64], [1.01, 1.09, 13.74], [4.26, 5.82, 14.3], [0.06, 5.74, 14.4], [0.86, 7.86, 14.74], [3.24, 7.9, 14.95], [4.1, 1.85, 15.69], [6.49, 2.06, 15.69], [0.74, 4.32, 16.06], [3.33, 4.29, 16.1], [0.08, 8.65, 17.08], [3.99, 8.61, 17.13], [3.24, 0.46, 17.49], [0.86, 0.68, 17.49], [6.49, 5.03, 18.23], [4.1, 5.07, 18.44], [3.3, 7.2, 18.79], [1.01, 7.11, 18.89], [4.26, 1.43, 19.44], [0.06, 1.35, 19.54], [0.86, 3.47, 19.88], [3.24, 3.51, 20.09], [4.1, 7.87, 20.83], [6.49, 8.08, 20.83], [0.74, 10.34, 21.2], [3.33, 10.3, 21.24], [0.08, 4.26, 22.23], [3.99, 4.22, 22.27], [3.24, 6.48, 22.63], [0.86, 6.7, 22.64], [6.49, 0.64, 23.37], [4.1, 0.68, 23.58], [3.3, 2.8, 23.93], [1.01, 2.72, 24.03], [4.26, 7.45, 24.58], [0.06, 7.37, 24.68], [0.86, 9.49, 25.02], [3.24, 9.53, 25.24], [4.1, 3.47, 25.97], [6.49, 3.69, 25.98], [0.68, 5.94, 26.34], [3.21, 5.85, 26.22], [0.09, 10.39, 27.39], [3.93, 10.29, 27.53], [3.12, 2.23, 27.8], [0.76, 2.47, 27.88], [0.02, 6.12, 28.83], [4.1, 6.45, 28.5], [3.27, 8.46, 28.84], [0.96, 8.42, 28.89], [4.21, 3.3, 29.77], [0.02, 3.96, 29.64], [2.72, 5.7, 31.68], [0.22, 5.46, 31.37], [4.24, 8.94, 30.99], [0.92, 9.24, 31.11], [1.27, 1.19, 31.08], [3.79, 0.89, 30.28], [1.01, 0.08, 44.51], [5.88, 2.69, 43.72], [5.89, 0.09, 41.89], [4.27, 2.7, 41.04], [1.02, 0.09, 39.16], [5.89, 2.69, 38.24], [5.85, 0.12, 36.37], [4.28, 2.73, 35.21], [0.88, 0.14, 33.58], [5.87, 2.84, 32.2], [1.01, 5.29, 44.51], [5.88, 7.9, 43.72], [5.89, 5.3, 41.89], [4.27, 7.9, 41.04], [1.02, 5.29, 39.16], [5.89, 7.89, 38.24], [5.9, 5.25, 36.48], [4.27, 7.88, 35.5], [1.09, 5.3, 33.87], [5.97, 7.86, 32.85], [4.25, 0.08, 44.51], [2.64, 2.69, 43.72], [2.64, 0.09, 41.89], [1.02, 2.7, 41.04], [4.27, 0.09, 39.16], [2.65, 2.69, 38.24], [2.65, 0.09, 36.29], [1.0, 2.69, 35.36], [4.32, 0.18, 33.54], [2.73, 3.09, 32.26], [4.25, 5.29, 44.51], [2.64, 7.9, 43.72], [2.64, 5.3, 41.89], [1.02, 7.9, 41.04], [4.27, 5.29, 39.16], [2.65, 7.89, 38.24], [2.69, 5.23, 36.44], [0.96, 7.89, 35.59], [4.46, 5.35, 33.69], [2.54, 8.07, 32.98]], "largest_force_eV_per_A": 0.052}, "notes_on_the_results": {"warnings": ["The joined cell has rearranged, moving an atom of Cu in Cu₂MgSiSe₄ by 3.6 Å, and another search could end elsewhere.", "The crystals have begun to react or mix, and the values include that. These atoms have lost at least half of their shortest bonds to their own crystal, and are bonded to the other: 1 Si of Cu₂MgSiSe₄ (from Se to Zr), 1 Se of Cu₂MgSiSe₄ (from Cu to Zr) and 1 Cu of Cu₂MgSiSe₄ (from Se to Zr)."]}, "run_times": ["structure search with the learned potential PET-MAD and D3 (120 atoms): 359 s on 16 vCPUs (AMD EPYC).", "r²SCAN+rVV10 potentials and edges of a bulk crystal in our DFT code (16 atoms): 14 s on 16 vCPUs (AMD EPYC).", "HSE06 band edges of a bulk crystal in our DFT code (16 atoms): 12 s on 16 vCPUs (Intel Xeon).", "r²SCAN+rVV10 relaxation of a slab in our DFT code, 3 runs (40 to 120 atoms): 131 to 662 s each on 16 vCPUs (Intel Xeon).", "r²SCAN+rVV10 single point of a slab in our DFT code, 3 runs (40 to 120 atoms): 89 to 573 s each on 16 vCPUs (Intel Xeon)."]}